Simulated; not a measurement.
{"formula": "Y4Ni3Ge12", "space_group": "Pmm2", "property": "Bader charges", "method": {"name": "r²SCAN, with Bader's analysis of the density", "program": "our DFT code", "known_error": "In our tests on over 100 crystals, our DFT code's and VASP's mean charges of an element differed by 0.01 e in the median, and by about 0.3 e at most, in perchlorates, where our DFT code's match a calculation with all the electrons."}, "notes": ["Sites are numbered by element in the order of the structure's list, and are given only where an element's atoms differ by 0.05 e or more.", "A Bader charge is not an oxidation state: in a salt it's usually smaller, and in an alloy it also counts how the atoms share the space.", "Our own script averages the atoms' charges, and gives any maximum of the density on a bond between two like atoms of a non-metal or metalloid to those atoms.", "Electrons between the atoms, as in an electride, count as an atom's unless the density has a maximum there."], "structure": {"cell": {"a": 4.025, "b": 4.066, "c": 21.442}, "sites": [["Y", "1a", 0, 0, 0], ["Y", "1a", 0, 0, 0.3317], ["Y", "1c", 0.5, 0, 0.4947], ["Y", "1c", 0.5, 0, 0.8355], ["Ni", "1b", 0, 0.5, 0.5547], ["Ni", "1b", 0, 0.5, 0.7764], ["Ni", "1d", 0.5, 0.5, 0.0572], ["Ge", "1a", 0, 0, 0.608], ["Ge", "1a", 0, 0, 0.7228], ["Ge", "1b", 0, 0.5, 0.1124], ["Ge", "1b", 0, 0.5, 0.228], ["Ge", "1b", 0, 0.5, 0.4475], ["Ge", "1b", 0, 0.5, 0.883], ["Ge", "1c", 0.5, 0, 0.112], ["Ge", "1c", 0.5, 0, 0.227], ["Ge", "1d", 0.5, 0.5, 0.375], ["Ge", "1d", 0.5, 0.5, 0.6079], ["Ge", "1d", 0.5, 0.5, 0.7228], ["Ge", "1d", 0.5, 0.5, 0.9511]], "relaxed_in": "r²SCAN", "starting_structure": "a guess, made by putting other elements into another crystal's structure, and relaxing or resizing it with learned potentials"}, "values": {"mean_charges_e": {"Y": 1.67, "Ni": -0.57, "Ge": -0.41}, "charges_of_unlike_sites_e": {"Y1": 1.68, "Y2": 1.63, "Y3": 1.69, "Y4": 1.68, "Ge1": -0.11, "Ge2": -0.12, "Ge3": -0.11, "Ge4": -0.31, "Ge5": -0.95, "Ge6": -0.89, "Ge7": -0.14, "Ge8": -0.3, "Ge9": -0.96, "Ge10": -0.1, "Ge11": -0.1, "Ge12": -0.89}, "mean_basin_volumes_Å3": {"Y": 15.5, "Ni": 14.2, "Ge": 20.5}}, "ground_state": {"method": "r²SCAN", "program": "our DFT code", "energy_above_hull_meV_per_atom": 13, "magnetic_order": "none"}, "run_times": {"this_property": ["Our DFT code, r²SCAN single point with Bader charges (19 atoms, 264 k-points): 33 s on 16 vCPUs (AMD EPYC)."]}}